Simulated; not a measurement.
{"formula": "Y5O4(SeO3)2Cl3", "space_group": "C2/m", "property": "orbital make-up of the electronic states", "method": {"name": "r²SCAN, with Löwdin's projections of the states", "program": "our DFT code", "known_error": "In our tests on 61 crystals, our DFT code and VASP agreed within 0.05 eV on a centre and 1 point on a share nine times in ten, but another choice of orbitals often changes a share by 10 to 60% of itself, and typically moves a centre by 0.1 eV, or by 0.3 for an early metal's d and 0.7 for a metal's p."}, "notes": ["Our DFT code projects the states on free atoms' orbitals, made orthogonal by Löwdin's method, and our own script averages over energy, so counts and shares are approximate.", "A shell's centre is the mean energy of the middle 80% of its filled states, over all its element's atoms, and its marks are the means around their 10% and 90% points. Its count includes its share of the bonds, so a formally empty shell has one too.", "What a shell has below the lowest energy that is counted, as in the 2s bands of N, O and F, is left out, so its count can be short.", "Energies are from the valence-band top, and states are counted down to −12 eV. A shell may have gaps between its marks, so its centre is a mean and needn't be a level. Weight in a distant band can pull a mark far out, and the centre too.", "The shares of the highest filled and the lowest empty state are means over any states that are degenerate with them. Those within 0.3 eV can differ, since a flatter band nearby can outweigh that state.", "The rest of the states lies in shells that aren't named, such as most elements' outer s, or in no orbital, as between the atoms. Most metals' empty p shells aren't projected on, so their neighbours' counts and shares take in part of that weight.", "The d shell of Y is wide enough to take in part of the neighbours' states, so its weight in the filled states can be too high.", "These states are calculated without spin–orbit coupling, which would split Se 4p.", "The remaining notes are on the crystal's structure and ground state.", "The gap in r²SCAN is typically 20 to 30% too narrow, by our tests."], "structure": {"cell": {"a": 12.089, "b": 5.452, "c": 9.798, "beta": 90.8}, "sites": [["Y", "2a", 0, 0, 0], ["Y", "4i", 0.2868, 0, 0.8971], ["Y", "4i", 0.4029, 0, 0.2341], ["Se", "4i", 0.0939, 0, 0.317], ["Cl", "2d", 0, 0.5, 0.5], ["Cl", "4i", 0.1637, 0, 0.6509], ["O", "4i", 0.2285, 0, 0.2885], ["O", "8j", 0.0584, 0.2376, 0.205], ["O", "8j", 0.1435, 0.2544, 0.9407]], "relaxed_in": "r²SCAN", "starting_structure": "a guess, made by putting other elements into another crystal's structure, and relaxing or resizing it with learned potentials"}, "values": {"filled_shells": {"Y 4d": {"electrons_per_atom": 1.2, "centre_eV": -2.39, "lower_mark_eV": -4.9, "upper_mark_eV": -0.9}, "Se 4p": {"electrons_per_atom": 2.1, "centre_eV": -5.22, "lower_mark_eV": -6.3, "upper_mark_eV": -1.6}, "Cl 3p": {"electrons_per_atom": 5.5, "centre_eV": -1.28, "lower_mark_eV": -2.7, "upper_mark_eV": -0.5}, "O 2p": {"electrons_per_atom": 4.9, "centre_eV": -2.34, "lower_mark_eV": -5.6, "upper_mark_eV": -0.6}}, "shares_within_0.3_eV_of_the_valence_band_top_percent": {"O 2p": 81, "Cl 3p": 12, "Y 4d": 5, "the rest": 2}, "shares_within_0.3_eV_of_the_conduction_band_bottom_percent": {"Se 4p": 44, "Y 4d": 23, "O 2p": 17, "Cl 3p": 1, "the rest": 16}, "shares_of_the_highest_filled_state_percent": {"O 2p": 85, "Cl 3p": 7, "Y 4d": 5, "the rest": 2}, "shares_of_the_lowest_empty_state_percent": {"Se 4p": 49, "Y 4d": 19, "O 2p": 16, "the rest": 16}}, "ground_state": {"method": "r²SCAN", "program": "our DFT code", "energy_above_hull_meV_per_atom": 5, "magnetic_order": "none"}, "run_times": {"this_property": ["Our DFT code, r²SCAN single point with density of states (20 atoms, 75 k-points, 726-point k-mesh for the density of states): 38 s on 16 vCPUs (Intel Xeon)."]}}